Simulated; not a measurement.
{"material": "F-43m BP(110) on Fm-3m SrTe(100)", "family": "junctions of semiconductors and insulators", "design": {"substrate": "SrTe", "film": "BP", "fit": 1}, "method": "One abrupt interface between two stoichiometric slabs in vacuum, at 0 K, with the film strained to the substrate. Each crystal was relaxed beforehand in r²SCAN+rVV10 in VASP. The learned potential PET-MAD ranked its faces and endings, and with D3 chose the arrangement, and but for a ferromagnet set the film's thinning and inner displacements and each slab's far face, which DFT holds as they are. r²SCAN+rVV10 in our DFT code (PAW, 480 eV, dipole correction) relaxed up to 6 Å on each side of the interface, and the same atoms of each slab alone, for up to three pairs of endings. The values are those of the pair with the highest work of separation less what its two cuts cost in the potential. Band edges are those of the unstrained bulk crystals in HSE06, plus any spin–orbit shift from r²SCAN in VASP, lined up by the atoms' potentials in each slab's middle, and followed to the interface along any field there.", "check_against_measurements": {"summary": "The valence offsets were compared with published measurements on 103 pairs, whatever face was measured, and the conduction offsets on 40, many of them derived from measured gaps. They were 0.91 and 0.93 eV off (root mean square). Half of the valence offsets were within 0.38 eV, but 19 missed by over 1 eV, and the worst by 3.9 eV. Sorted afterwards, those with a face that is said to be made neutral by a partly filled plane, or with a warning of a field, did no better than predicting no change, and those with a gap of over 6 eV were about 1.2 eV off. The work and the dipole are unchecked. About a fifth of the library was added after this comparison: most of its magnets, ordered alloys and semimetals, every crystal of over 24 atoms, and those with Pr, Nd or a noble gas.", "properties": {"valence offset": {"bar": "missed, with a mean error in a change of 0.92 eV, against a bar of 0.35 and 1.76 for predicting no change", "least_change_taken_as_resolved": "0.95 eV"}, "conduction offset": {"bar": "missed, with a mean error in a change of 0.70 eV, against a bar of 0.35 and 1.42 for predicting no change", "least_change_taken_as_resolved": "0.95 eV"}}}, "known_limit": "Our DFT code often warns that a k-mesh, which is shifted off Γ, lacks the crystal's symmetry. For 107 bulk crystals with that warning, the HSE06 gaps were within 0.1 eV of VASP's. Its effect on the slabs is untested.", "warnings": ["Nothing tests whether the two crystals would react, or whether this interface could be grown. Other faces, endings or oxygen contents can give very different values."], "substrate": {"formula": "SrTe", "space_group": "Fm-3m", "lattice_lengths_A": [6.679, 6.679, 6.679], "face": "(100)", "cells_in_the_ending": 1, "outer_planes_before_relaxing": "SrTe, SrTe at 3.3 Å", "hse06_gap_eV": 2.2, "spin_orbit_coupling_included": true, "bare_ionisation_energy_eV": 4.62, "bare_electron_affinity_eV": 2.42}, "film": {"formula": "BP", "space_group": "F-43m", "lattice_lengths_A": [4.527, 4.527, 4.527], "face": "(110)", "cells_in_the_ending": 1, "outer_planes_before_relaxing": "BP, BP at 1.6 Å", "hse06_gap_eV": 1.95, "spin_orbit_coupling_included": false, "bare_ionisation_energy_eV": 6.2, "bare_electron_affinity_eV": 4.25}, "fit": "3 cells of BP(110) on 2 of SrTe(100), with [001] along [011], in 44.6 Å² and 108 atoms; the film is strained by +4.3% and −1.6% in the plane and −0.6% along its normal", "values": {"valence_offset_eV": 0.16, "conduction_offset_eV": -0.09, "work_of_separation_J_per_m2": 0.69, "shortest_distance_across_A": 2.47, "interface_dipole_eV": 1.74, "alignment": "between types I and II, as the two conduction edges are nearly level"}, "standard_errors": {}, "definitions": {"valence_offset_eV": "The film's valence edge less the substrate's.", "conduction_offset_eV": "The film's conduction edge less the substrate's.", "work_of_separation_J_per_m2": "The energy to part the interface into two relaxed slabs, with the film still strained.", "shortest_distance_across_A": "The shortest distance between an atom of the substrate and one of the film.", "interface_dipole_eV": "How far joining raises the film's levels against the substrate's, from where a common vacuum level puts them."}, "search": ["the learned potential PET-MAD, with D3's dispersion, relaxed 32 placings, and has a work of separation of 0.72 J/m² for this one", "SrTe ends, before relaxing and in one cell of its face, in SrTe, SrTe at 3.3 Å", "BP ends, before relaxing and in one cell of its face, in BP, BP at 1.6 Å"], "other_endings": [], "bonding": "shortest distance across 2.47 Å (B–Te, the film's atom first); contacts within 1.17 times their covalent radii and 0.7 Å of both atoms' shortest: B–Te 2.2 per nm² at 2.47 Å, P–Sr 4.5 per nm² at 2.99 Å", "structure": {"cell_A": [[4.723, 0.0, 0.0], [0.0, 9.446, 0.0], [0.0, 0.0, 53.76]], "symbols": "Sr Te Sr Te Sr Te Sr Te Sr Te Sr Te Sr Te Sr Te Sr Te Sr Te Sr Te Sr Te B P B P B P B P B P B P B P B P B P B P B P B P B P B P B P B P B P B P B P B P B P B P B P B P B P B P B P B P B P B P B P B P B P B P B P B P B P B P B P B P B P B P", "substrate_atoms": 24, "positions_from_the_learned_potential_A": [[2.37, 2.36, 6.88], [0.0, 0.0, 6.75], [0.01, 0.0, 10.1], [2.36, 2.37, 10.14], [2.36, 2.36, 13.45], [0.0, 0.0, 13.45], [0.0, 0.0, 16.79], [2.36, 2.36, 16.79], [2.35, 2.36, 20.05], [4.71, 9.4, 20.11], [4.72, 0.15, 23.47], [2.39, 2.36, 23.22], [2.37, 7.09, 6.88], [0.0, 4.73, 6.75], [0.01, 4.73, 10.1], [2.36, 7.09, 10.14], [2.36, 7.08, 13.45], [0.0, 4.72, 13.45], [0.0, 4.72, 16.79], [2.36, 7.08, 16.79], [2.35, 7.08, 20.17], [4.71, 4.77, 20.12], [4.72, 4.57, 23.48], [2.43, 7.09, 23.95], [3.78, 5.53, 46.55], [2.81, 3.96, 47.01], [1.64, 3.96, 45.34], [0.5, 5.53, 45.33], [3.99, 5.53, 43.74], [2.81, 3.96, 43.74], [1.63, 3.96, 42.15], [0.45, 5.53, 42.15], [4.0, 5.53, 40.56], [2.81, 3.96, 40.56], [1.63, 3.96, 38.97], [0.45, 5.53, 38.97], [4.0, 5.53, 37.38], [2.81, 3.96, 37.38], [1.63, 3.96, 35.79], [0.45, 5.53, 35.79], [4.0, 5.53, 34.2], [2.81, 3.96, 34.2], [1.63, 3.96, 32.61], [0.45, 5.53, 32.61], [4.0, 5.54, 31.03], [2.82, 3.96, 31.03], [1.63, 3.96, 29.45], [0.45, 5.54, 29.44], [4.0, 5.55, 27.85], [2.87, 3.96, 27.86], [1.43, 3.95, 26.64], [0.47, 5.53, 26.26], [3.78, 8.68, 46.55], [2.81, 7.11, 47.01], [1.64, 7.11, 45.34], [0.5, 8.68, 45.33], [3.99, 8.68, 43.74], [2.81, 7.11, 43.74], [1.63, 7.11, 42.15], [0.45, 8.68, 42.15], [4.0, 8.68, 40.56], [2.81, 7.11, 40.56], [1.63, 7.11, 38.97], [0.45, 8.68, 38.97], [4.0, 8.68, 37.38], [2.81, 7.11, 37.38], [1.63, 7.11, 35.79], [0.45, 8.68, 35.79], [4.0, 8.68, 34.2], [2.81, 7.11, 34.2], [1.63, 7.11, 32.61], [0.45, 8.68, 32.61], [4.0, 8.68, 31.02], [2.81, 7.11, 31.01], [1.64, 7.11, 29.4], [0.45, 8.67, 29.44], [4.0, 8.67, 27.85], [2.84, 7.11, 27.78], [1.62, 7.1, 26.24], [0.47, 8.68, 26.26], [3.78, 2.38, 46.55], [2.81, 0.81, 47.01], [1.64, 0.81, 45.34], [0.5, 2.38, 45.33], [3.99, 2.38, 43.74], [2.81, 0.81, 43.74], [1.63, 0.81, 42.15], [0.45, 2.39, 42.15], [4.0, 2.38, 40.56], [2.81, 0.81, 40.56], [1.63, 0.81, 38.97], [0.45, 2.39, 38.97], [4.0, 2.38, 37.38], [2.81, 0.81, 37.38], [1.63, 0.81, 35.79], [0.45, 2.39, 35.79], [4.0, 2.38, 34.2], [2.81, 0.81, 34.2], [1.63, 0.81, 32.61], [0.45, 2.39, 32.61], [4.0, 2.38, 31.03], [2.82, 0.81, 31.03], [1.63, 0.8, 29.44], [0.46, 2.38, 29.45], [4.0, 2.38, 27.88], [2.87, 0.81, 27.85], [1.43, 0.81, 26.63], [0.44, 2.38, 26.23]], "relaxed_positions_A": [[2.37, 2.36, 6.88], [0.0, 0.0, 6.75], [0.01, 0.0, 10.1], [2.36, 2.37, 10.14], [2.36, 2.36, 13.45], [0.0, 0.0, 13.45], [0.0, 0.0, 16.79], [2.36, 2.36, 16.79], [2.34, 2.36, 20.07], [4.7, 9.4, 20.11], [4.68, 0.13, 23.44], [2.35, 2.36, 23.26], [2.37, 7.09, 6.88], [0.0, 4.73, 6.75], [0.01, 4.73, 10.1], [2.36, 7.09, 10.14], [2.36, 7.08, 13.45], [0.0, 4.72, 13.45], [0.0, 4.72, 16.79], [2.36, 7.08, 16.79], [2.33, 7.08, 20.16], [4.7, 4.77, 20.12], [4.68, 4.59, 23.46], [2.39, 7.09, 23.92], [3.8, 5.53, 46.56], [2.84, 3.96, 47.02], [1.67, 3.96, 45.36], [0.53, 5.53, 45.35], [4.02, 5.53, 43.75], [2.84, 3.96, 43.76], [1.66, 3.96, 42.17], [0.48, 5.53, 42.17], [4.02, 5.53, 40.58], [2.84, 3.96, 40.58], [1.66, 3.96, 38.99], [0.48, 5.53, 38.99], [4.02, 5.53, 37.4], [2.84, 3.96, 37.4], [1.66, 3.96, 35.81], [0.48, 5.53, 35.81], [4.02, 5.53, 34.22], [2.84, 3.96, 34.22], [1.66, 3.96, 32.63], [0.48, 5.53, 32.63], [4.03, 5.54, 31.03], [2.84, 3.96, 31.03], [1.65, 3.96, 29.45], [0.48, 5.54, 29.44], [4.02, 5.54, 27.86], [2.89, 3.96, 27.86], [1.44, 3.95, 26.66], [0.48, 5.53, 26.25], [3.8, 8.68, 46.56], [2.84, 7.11, 47.02], [1.67, 7.11, 45.36], [0.53, 8.68, 45.35], [4.02, 8.68, 43.75], [2.84, 7.11, 43.76], [1.66, 7.11, 42.17], [0.48, 8.68, 42.17], [4.02, 8.68, 40.58], [2.84, 7.11, 40.58], [1.66, 7.11, 38.99], [0.48, 8.68, 38.99], [4.02, 8.68, 37.4], [2.84, 7.11, 37.4], [1.66, 7.11, 35.81], [0.48, 8.68, 35.81], [4.02, 8.68, 34.22], [2.84, 7.11, 34.22], [1.66, 7.11, 32.63], [0.48, 8.68, 32.63], [4.03, 8.68, 31.03], [2.84, 7.11, 31.02], [1.67, 7.11, 29.41], [0.48, 8.67, 29.44], [4.02, 8.67, 27.86], [2.86, 7.11, 27.78], [1.62, 7.11, 26.27], [0.48, 8.69, 26.25], [3.8, 2.38, 46.56], [2.84, 0.81, 47.02], [1.67, 0.81, 45.36], [0.53, 2.38, 45.35], [4.02, 2.38, 43.75], [2.84, 0.81, 43.76], [1.66, 0.81, 42.17], [0.48, 2.38, 42.17], [4.02, 2.38, 40.58], [2.84, 0.81, 40.58], [1.66, 0.81, 38.99], [0.48, 2.38, 38.99], [4.02, 2.38, 37.4], [2.84, 0.81, 37.4], [1.66, 0.81, 35.81], [0.48, 2.38, 35.81], [4.02, 2.38, 34.22], [2.84, 0.81, 34.22], [1.66, 0.81, 32.63], [0.48, 2.38, 32.63], [4.02, 2.38, 31.04], [2.84, 0.81, 31.03], [1.65, 0.8, 29.45], [0.48, 2.38, 29.46], [4.01, 2.38, 27.9], [2.89, 0.81, 27.86], [1.44, 0.82, 26.65], [0.44, 2.39, 26.26]], "largest_force_eV_per_A": 0.012}, "run_times": ["structure search with the learned potential PET-MAD and D3 (108 atoms): 223 s on 16 vCPUs (Intel Xeon).", "r²SCAN+rVV10 potentials and edges of a bulk crystal in our DFT code, 2 runs (2 atoms): 6 to 7 s each on 16 vCPUs (AMD EPYC, Intel Xeon).", "HSE06 band edges of a bulk crystal in our DFT code, 2 runs (2 atoms): 7 s each on 16 vCPUs (AMD EPYC, Intel Xeon).", "r²SCAN+rVV10 relaxation of a slab in our DFT code, 3 runs (24 to 108 atoms): 38 to 184 s each on 16 vCPUs (Intel Xeon).", "r²SCAN+rVV10 single point of a slab in our DFT code, 3 runs (24 to 108 atoms): 13 to 62 s each on 16 vCPUs (AMD EPYC)."]}